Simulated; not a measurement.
{"formula": "SrAlB3O7", "space_group": "Cmme", "property": "effective masses", "method": {"name": "r²SCAN without spin–orbit coupling or phonons, as the bare bands' conductivity masses, averaged over each edge's carriers at 300 K", "program": "The DFT code and BoltzTraP2 26.3.1", "known_error": "In our tests against HSE06 with spin–orbit coupling, r²SCAN's mean masses were 8% off for the electrons of 12 semiconductors and 13% off for the holes of nine, which were mostly too light."}, "notes": ["A carrier's mass is the harmonic mean over directions.", "The distance to the next band is the least at one k-point, among the states within 0.1 eV of the edge.", "The remaining notes are on the crystal's structure and ground state.", "The gap in r²SCAN is typically 20 to 30% too narrow, by our tests."], "structure": {"cell": {"a": 8.089, "b": 11.849, "c": 4.41}, "sites": [["Sr", "4e", 0.25, 0.25, 0], ["Al", "4c", 0, 0, 0], ["B", "4b", 0.25, 0, 0.5], ["B", "8m", 0, 0.1353, 0.4629], ["O", "4g", 0, 0.25, 0.3462], ["O", "8m", 0, 0.1282, 0.7779], ["O", "16o", 0.145, 0.072, 0.304]], "relaxed_in": "r²SCAN", "starting_structure": "a guess, made by putting other elements into another crystal's structure, and relaxing or resizing it with learned potentials"}, "values": {"electron_mass_mₑ": 0.78, "electron_masses_by_direction_mₑ": {"along c": 0.54, "along a": 0.82, "along b": 1.3}, "electron_density_of_states_mass_mₑ": 0.8, "effective_density_of_conduction_states_at_300_K_per_cm3": 1.8e+19, "conduction_bottom_at": "Γ", "distance_to_the_next_conduction_band_eV": 0.53, "hole_mass_mₑ": 1.9, "hole_masses_by_direction_mₑ": {"along a": 0.79, "along c": 5.3, "along b": 8.0}, "hole_density_of_states_mass_mₑ": 3.0, "effective_density_of_valence_states_at_300_K_per_cm3": 1.3e+20, "valence_top_at": "Γ", "distance_to_the_next_valence_band_eV": 0.08}, "ground_state": {"method": "r²SCAN", "program": "dft", "energy_above_hull_meV_per_atom": 0, "magnetic_order": "none"}, "run_times": {"this_property": ["r²SCAN single point with band energies, 5 runs (24 atoms, 54 k-points): from 8 s (bands at 54 k-points) to 17 s (bands at 320 k-points) on 16 vCPUs (AMD EPYC), summing to 61 s.", "BoltzTraP2, band interpolation and Boltzmann transport (24 atoms, 6 bands, 536 irreducible k-points): 6 s on 4 vCPUs (Intel Xeon).", "Together these used 17 vCPU-minutes."]}}